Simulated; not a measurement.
{"series": "Local modes of Cl_C–O_i in 4H-SiC, by charge", "what_changes": "the charge", "about": "These values are gathered from the members' own records, and the series may have further members that aren't given here. A pair of members is compared in the methods that have both. The methods disagree on it if two put it in opposite orders, each by more than any stated margin, and it's otherwise too close to tell if one is within that margin. Signs are counted likewise. A percentage is null where the mean size is within the margin. Agreement between methods doesn't show that they're right.", "quantities": [{"quantity": "the harmonic wavenumber of the highest local vibrational mode of the defect's light atoms and their neighbours, in cm⁻¹", "methods_and_checks": ["Plane-wave PAW DFT in VASP, by finite displacements, in cells of 64 to 224 sites. Each method relaxes the defect itself, on one fixed lattice. A mode counts as local only outside the host's phonon bands, so a defect with none may still vibrate faster than one whose mode lies in a gap between them. Another method's value is for the mode that is highest in r²SCAN, though it may not be that method's own highest. It's r²SCAN's value times their ratio, which may be from a smaller cell or fewer k-points. A small v is a vacancy. For modes of heavier atoms, r²SCAN passed a check against 45 measured lines in semiconductors, with none in an oxide. It found no mode for one. Its harmonic values of the rest were 2.0% off on average and 9% at worst, and its changes between defects in one host were 8% off, with the right sign in 269 of the 270 that were over 3%. HSE06 was about 2% off, and PBEsol and RPBE 3 to 4% too low."], "members": [{"member": "-1", "note": "In r²SCAN it lies 9% above the host's phonon bands. The light atom with the largest share is O (41%), which is nearest to Si at 1.69 Å and Si at 1.70 Å.", "r²SCAN": 1045.0, "HSE06": 1050.0, "PBEsol": 1016.0, "RPBE": 1021.0}, {"member": "0", "note": "In r²SCAN it lies 10% above the host's phonon bands. The light atom with the largest share is O (45%), which is nearest to Si at 1.69 Å and Si at 1.69 Å.", "r²SCAN": 1049.0, "HSE06": 1054.0, "PBEsol": 1017.0, "RPBE": 1023.0}, {"member": "+1", "note": "In r²SCAN it lies 14% above the host's phonon bands. The light atom with the largest share is O (70%), which is nearest to Si at 1.64 Å and Si at 1.64 Å. Its form may be metastable in r²SCAN. It's sensitive to the cell's size.", "r²SCAN": 1087.0, "PBEsol": 1053.0, "RPBE": 1052.0}, {"member": "+3", "note": "In r²SCAN it lies 25% above the host's phonon bands. The light atom with the largest share is O (63%), which is nearest to C at 1.43 Å and Si at 1.64 Å. The two parts aren't bonded to each other, but lie on opposite sides of one Si.", "r²SCAN": 1198.0, "HSE06": 1239.0, "PBEsol": 1188.0, "RPBE": 1172.0}], "agreement": {"margin": 10.0, "all methods": {"on_each_member's_sign": {"agree": 4, "disagree": 0}, "on_each_pair's_order": {"agree": 5, "disagree": 0, "too_close_to_tell": 1}}, "PBEsol against r²SCAN": {"on_each_member's_sign": {"agree": 4, "disagree": 0}, "on_each_pair's_order": {"agree": 5, "disagree": 0, "too_close_to_tell": 1}, "mean_difference": -26.2, "mean_absolute_difference_as_percent_of_the_mean_size": 2.4, "mean_absolute_difference_in_changes_between_members_as_percent_of_their_mean_size": 15.1}, "RPBE against r²SCAN": {"on_each_member's_sign": {"agree": 4, "disagree": 0}, "on_each_pair's_order": {"agree": 5, "disagree": 0, "too_close_to_tell": 1}, "mean_difference": -27.8, "mean_absolute_difference_as_percent_of_the_mean_size": 2.5, "mean_absolute_difference_in_changes_between_members_as_percent_of_their_mean_size": 6.6}, "HSE06 against r²SCAN": {"on_each_member's_sign": {"agree": 3, "disagree": 0}, "on_each_pair's_order": {"agree": 2, "disagree": 0, "too_close_to_tell": 1}, "mean_difference": 17.0, "mean_absolute_difference_as_percent_of_the_mean_size": 1.5, "mean_absolute_difference_in_changes_between_members_as_percent_of_their_mean_size": 23.5}}}]}